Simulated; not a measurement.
{"material": "Pm-3m YB₆(111) on Pnma SrZnO₂(001)", "family": "metals on semiconductors and insulators", "design": {"substrate": "SrZnO2", "film": "YB6", "fit": 1}, "method": "One abrupt interface between two stoichiometric slabs in vacuum, at 0 K, with the film strained to the substrate. Each crystal was relaxed beforehand in r²SCAN+rVV10 in VASP. The learned potential PET-MAD ranked its faces and endings, and with D3 chose the arrangement, and but for a ferromagnet set the film's thinning and inner displacements and each slab's far face, which DFT holds as they are. r²SCAN+rVV10 in our DFT code (PAW, 480 eV, dipole correction) relaxed up to 6 Å on each side of the interface, and the same atoms of each slab alone, for up to three pairs of endings. The values are those of the pair with the highest work of separation less what its two cuts cost in the potential. Band edges are those of the unstrained bulk crystals in HSE06, plus any spin–orbit shift from r²SCAN in VASP, lined up by the atoms' potentials in each slab's middle, and followed to the interface along any field there.", "check_against_measurements": {"summary": "The barriers were compared with published measurements on 249 pairs, whatever face was measured and with a pair's two barriers related by its measured gap, and were 0.45 eV off for electrons and 0.53 for holes (root mean square), with the largest misses on wide gaps. Their differences between two substrates under one metal beat predicting none, though for electrons only narrowly without the gaps of over 5 eV, but those between two metals on one substrate didn't: they were 0.44 eV off against 0.38, though 70% of those measured at 0.2 eV or more had the right sign. The works were compared with those of 62 pairs, mostly from liquid drops on ceramics or glass and then raised by 28% (the median by which the solid metals' calculated surface energies exceed their liquids' measured surface tensions), and were 0.76 J/m² too high on average, most of all on nitrides, SiC and diamond, and their differences were worse than predicting none (1.04 against 0.54 J/m²). The dipole is unchecked. Where two metals' barriers were calculated to differ by 0.65 eV or more, the measured difference was typically a third of that, so a ranking of metals is the calculation's, and may not hold in real contacts. The 25 electron barriers that were calculated at 0.6 eV or less, with 1.5 eV or more for holes, were 0.5 eV too low on average. About a fifth of the library was added after this comparison: most of its magnets, ordered alloys and semimetals, every crystal of over 24 atoms, and those with Pr, Nd or a noble gas. Eleven electron barriers with those metals, seven of them Cr's, were then 0.77 eV off, or 0.43 without Cr on BN, which was 2.2 eV too low. Three more were stopped unfinished.", "properties": {"electron barrier": {"bar": "missed, with an error in a change of substrate of 0.63 eV, against a bar of 0.40 and 1.31 for predicting no change", "least_change_taken_as_resolved": "0.65 eV"}, "hole barrier": {"bar": "missed, with an error in a change of substrate of 0.80 eV, against a bar of 0.40 and 1.71 for predicting no change", "least_change_taken_as_resolved": "0.8 eV"}}, "failed": {"a barrier's change between two metals on one substrate": "an error of 0.44 eV, against a bar of 0.40 and 0.38 for predicting no change", "work of separation": "an error in a change of 1.04 J/m², against a bar of 0.45 and 0.54 for predicting no change"}}, "known_limit": "Against measurements of liquid metals on crystals with a gap, this method's works of separation did worse than predicting no change. They are those of ideal, clean faces, and can be many times the measured ones, above all on diamond, SiC and nitrides.", "warnings": ["Nothing tests whether the two crystals would react, or whether this interface could be grown. Other faces, endings or oxygen contents can give very different values."], "caution": "Some of these results are doubtful; see the notes after them.", "substrate": {"formula": "SrZnO2", "space_group": "Pnma", "lattice_lengths_A": [5.791, 3.333, 11.318], "face": "(001)", "cells_in_the_ending": 1, "outer_planes_before_relaxing": "O, SrZn at 1.0 Å, O₂ at 2.4 Å", "hse06_gap_eV": 3.86, "spin_orbit_coupling_included": true, "bare_ionisation_energy_eV": 6.44, "bare_electron_affinity_eV": 2.58}, "film": {"formula": "YB6", "space_group": "Pm-3m", "lattice_lengths_A": [4.086, 4.086, 4.086], "face": "(111)", "cells_in_the_ending": 1, "outer_planes_before_relaxing": "B₃, Y at 0.5 Å, B₃ at 0.9 Å, B₃ at 2.4 Å", "bare_work_function_eV": 4.21}, "fit": "2 cells of YB₆(111) on 3 of SrZnO₂(001), with [10-1] along [100], in 57.9 Å² and 166 atoms; the film is strained by +0.2% and −0.1% in the plane and +0.0% along its normal", "values": {"electron_barrier_eV": 0.26, "hole_barrier_eV": 3.6, "work_of_separation_J_per_m2": 1.43, "shortest_distance_across_A": 1.53, "interface_dipole_eV": 1.38}, "standard_errors": {"electron_barrier_eV": 0.2, "hole_barrier_eV": 0.2}, "definitions": {"electron_barrier_eV": "The substrate's conduction edge less the Fermi level.", "hole_barrier_eV": "The Fermi level less the substrate's valence edge.", "work_of_separation_J_per_m2": "The energy to part the interface into two relaxed slabs, with the film still strained.", "shortest_distance_across_A": "The shortest distance between an atom of the substrate and one of the film.", "interface_dipole_eV": "How far joining raises the film's levels against the substrate's, from where a common vacuum level puts them.", "standard_errors": "Rough allowances for tied endings, a field in a slab or charge in r²SCAN's bands. They aren't statistical, and leave out the method's own error."}, "search": ["the learned potential PET-MAD, with D3's dispersion, relaxed 32 placings, and has a work of separation of 1.56 J/m² for this one", "SrZnO₂ ends, before relaxing and in one cell of its face, in O, SrZn at 1.0 Å, O₂ at 2.4 Å", "YB₆ ends, before relaxing and in one cell of its face, in B₃, Y at 0.5 Å, B₃ at 0.9 Å, B₃ at 2.4 Å"], "other_endings": [], "bonding": "shortest distance across 1.53 Å (B–O, the film's atom first); contacts within 1.17 times their covalent radii and 0.7 Å of both atoms' shortest: B–O 1.7 per nm² at 1.53 Å, Y–O 3.5 per nm² at 2.23–2.33 Å, B–Sr 5.2 per nm² at 2.84–3.08 Å", "structure": {"cell_A": [[0.0, 5.791, 0.0], [-9.999, 0.0, 0.0], [0.0, 0.0, 46.08]], "symbols": "O Zn Sr O O Sr Zn O O Zn Sr O O Sr Zn O O Zn Sr O O Sr Zn O O Zn Sr O O Sr Zn O O Zn Sr O O Sr Zn O O Zn Sr O O Sr Zn O O Zn Sr O O Sr Zn O O Zn Sr O O Sr Zn O O Zn Sr O O Sr Zn O O Zn Sr O O Sr Zn O O Zn Sr O O Sr Zn O O Zn Sr O O Sr Zn O B B B Y B B B B B B Y B B B B B B Y B B B B B B Y B B B B B B Y B B B B B B Y B B B B B B Y B B B B B B Y B B B B B B Y B B B B B B Y B B B", "substrate_atoms": 96, "positions_from_the_learned_potential_A": [[-4.17, 4.41, 6.53], [-5.83, 3.94, 7.23], [-4.17, 0.88, 7.48], [-5.83, 2.44, 8.53], [-5.83, 5.42, 8.85], [-4.17, 3.9, 9.97], [-5.83, 1.1, 10.09], [-4.16, 1.49, 11.07], [-5.83, 4.29, 11.96], [-4.17, 4.61, 12.97], [-5.83, 1.78, 12.99], [-4.17, 0.29, 14.24], [-4.17, 3.19, 14.41], [-5.83, 4.68, 15.67], [-4.17, 1.71, 15.68], [-5.83, 1.39, 16.7], [-4.17, 4.4, 17.61], [-5.83, 4.08, 18.63], [-4.17, 1.11, 18.65], [-5.83, 2.61, 19.9], [-5.83, 5.5, 20.07], [-4.17, 4.01, 21.33], [-5.83, 1.18, 21.34], [-4.17, 1.5, 22.36], [-5.82, 4.34, 23.3], [-4.19, 4.69, 24.3], [-5.83, 1.82, 24.28], [-4.13, 0.33, 25.66], [-4.24, 3.2, 25.76], [-5.83, 4.62, 26.92], [-4.19, 1.73, 27.19], [-5.95, 1.02, 27.91], [-0.83, 4.41, 6.53], [-2.5, 3.94, 7.23], [-0.83, 0.88, 7.48], [-2.5, 2.44, 8.53], [-2.5, 5.42, 8.85], [-0.83, 3.9, 9.97], [-2.5, 1.1, 10.09], [-0.83, 1.49, 11.07], [-2.5, 4.29, 11.96], [-0.83, 4.61, 12.97], [-2.5, 1.78, 12.99], [-0.83, 0.29, 14.24], [-0.83, 3.19, 14.41], [-2.5, 4.68, 15.67], [-0.83, 1.71, 15.68], [-2.5, 1.39, 16.7], [-0.83, 4.4, 17.61], [-2.5, 4.08, 18.63], [-0.83, 1.11, 18.65], [-2.5, 2.61, 19.9], [-2.5, 5.5, 20.07], [-0.83, 4.01, 21.33], [-2.5, 1.18, 21.34], [-0.83, 1.5, 22.36], [-2.52, 4.36, 23.33], [-0.81, 4.74, 24.23], [-2.52, 1.87, 24.29], [-0.88, 0.39, 25.6], [-0.75, 3.32, 25.65], [-2.51, 4.67, 26.83], [-0.88, 1.84, 26.94], [-2.42, 2.47, 27.89], [-7.5, 4.41, 6.53], [-9.16, 3.94, 7.23], [-7.5, 0.88, 7.48], [-9.17, 2.44, 8.53], [-9.17, 5.42, 8.85], [-7.5, 3.9, 9.97], [-9.16, 1.1, 10.09], [-7.5, 1.49, 11.07], [-9.17, 4.29, 11.96], [-7.5, 4.61, 12.97], [-9.17, 1.78, 12.99], [-7.5, 0.29, 14.24], [-7.5, 3.19, 14.41], [-9.17, 4.68, 15.67], [-7.5, 1.71, 15.68], [-9.17, 1.39, 16.7], [-7.5, 4.4, 17.61], [-9.17, 4.08, 18.63], [-7.5, 1.11, 18.65], [-9.17, 2.61, 19.9], [-9.17, 5.5, 20.07], [-7.5, 4.01, 21.33], [-9.17, 1.18, 21.34], [-7.5, 1.5, 22.36], [-9.16, 4.36, 23.26], [-7.5, 4.69, 24.23], [-9.16, 1.88, 24.28], [-7.53, 0.33, 25.52], [-7.49, 3.26, 25.72], [-9.15, 4.8, 26.91], [-7.41, 1.79, 26.95], [-9.16, 1.49, 27.74], [-6.28, 5.15, 39.55], [-2.66, 3.07, 39.55], [-6.26, 0.96, 39.55], [-3.42, 0.17, 38.96], [-5.57, 3.91, 38.82], [-4.08, 3.07, 38.82], [-5.56, 2.2, 38.82], [-4.58, 2.2, 37.37], [-6.07, 3.06, 37.37], [-4.58, 3.92, 37.36], [-6.75, 0.17, 36.87], [-3.92, 1.05, 36.43], [-2.4, 0.17, 36.43], [-3.92, 5.08, 36.43], [-2.91, 5.09, 35.02], [-4.41, 0.17, 35.02], [-2.91, 1.04, 35.02], [-5.08, 3.07, 34.57], [-2.24, 3.93, 34.1], [-5.75, 0.17, 34.1], [-2.24, 2.19, 34.09], [-6.24, 5.13, 32.67], [-2.76, 3.07, 32.69], [-6.26, 1.07, 32.73], [-3.37, 0.02, 32.26], [-5.6, 3.97, 31.73], [-4.12, 3.09, 31.77], [-5.62, 2.24, 31.81], [-4.62, 2.16, 30.39], [-6.15, 3.06, 30.33], [-4.65, 3.85, 30.25], [-6.64, 0.47, 29.99], [-3.89, 0.88, 29.74], [-2.5, 0.06, 29.64], [-3.88, 5.08, 29.58], [-1.28, 2.26, 39.55], [-7.66, 0.17, 39.55], [-1.26, 3.86, 39.55], [-8.42, 3.06, 38.96], [-0.57, 1.02, 38.82], [-9.08, 0.17, 38.82], [-0.56, 5.1, 38.82], [-9.58, 5.1, 37.37], [-1.07, 0.16, 37.37], [-9.58, 1.03, 37.36], [-1.75, 3.07, 36.87], [-8.92, 3.94, 36.43], [-7.4, 3.06, 36.43], [-8.92, 2.18, 36.43], [-7.91, 2.19, 35.02], [-9.41, 3.07, 35.02], [-7.91, 3.93, 35.02], [-0.08, 0.17, 34.57], [-7.26, 1.03, 34.12], [-0.74, 3.06, 34.09], [-7.25, 5.09, 34.09], [-1.24, 2.19, 32.67], [-7.75, 0.19, 32.69], [-1.24, 3.94, 32.68], [-8.37, 3.25, 32.17], [-0.55, 1.04, 31.73], [-9.05, 0.19, 31.72], [-0.55, 5.1, 31.75], [-9.57, 5.05, 30.29], [-1.03, 0.13, 30.28], [-9.56, 1.03, 30.27], [-1.94, 2.77, 29.99], [-8.94, 3.77, 29.54], [-7.55, 3.02, 29.51], [-8.96, 2.07, 29.11]], "relaxed_positions_A": [[-4.17, 4.41, 6.53], [-5.83, 3.94, 7.23], [-4.17, 0.88, 7.48], [-5.83, 2.44, 8.53], [-5.83, 5.42, 8.85], [-4.17, 3.9, 9.97], [-5.83, 1.1, 10.09], [-4.16, 1.49, 11.07], [-5.83, 4.29, 11.96], [-4.17, 4.61, 12.97], [-5.83, 1.78, 12.99], [-4.17, 0.29, 14.24], [-4.17, 3.19, 14.41], [-5.83, 4.68, 15.67], [-4.17, 1.71, 15.68], [-5.83, 1.39, 16.7], [-4.17, 4.4, 17.61], [-5.83, 4.08, 18.63], [-4.17, 1.11, 18.65], [-5.83, 2.61, 19.9], [-5.83, 5.5, 20.07], [-4.17, 4.01, 21.33], [-5.83, 1.18, 21.34], [-4.17, 1.5, 22.36], [-5.82, 4.31, 23.26], [-4.18, 4.65, 24.28], [-5.82, 1.79, 24.32], [-4.11, 0.3, 25.61], [-4.22, 3.18, 25.73], [-5.82, 4.62, 26.91], [-4.17, 1.7, 27.18], [-5.89, 1.04, 27.85], [-0.83, 4.41, 6.53], [-2.5, 3.94, 7.23], [-0.83, 0.88, 7.48], [-2.5, 2.44, 8.53], [-2.5, 5.42, 8.85], [-0.83, 3.9, 9.97], [-2.5, 1.1, 10.09], [-0.83, 1.49, 11.07], [-2.5, 4.29, 11.96], [-0.83, 4.61, 12.97], [-2.5, 1.78, 12.99], [-0.83, 0.29, 14.24], [-0.83, 3.19, 14.41], [-2.5, 4.68, 15.67], [-0.83, 1.71, 15.68], [-2.5, 1.39, 16.7], [-0.83, 4.4, 17.61], [-2.5, 4.08, 18.63], [-0.83, 1.11, 18.65], [-2.5, 2.61, 19.9], [-2.5, 5.5, 20.07], [-0.83, 4.01, 21.33], [-2.5, 1.18, 21.34], [-0.83, 1.5, 22.36], [-2.51, 4.33, 23.28], [-0.82, 4.71, 24.22], [-2.52, 1.84, 24.3], [-0.89, 0.36, 25.56], [-0.76, 3.3, 25.62], [-2.49, 4.64, 26.83], [-0.87, 1.83, 26.94], [-2.43, 2.41, 27.85], [-7.5, 4.41, 6.53], [-9.16, 3.94, 7.23], [-7.5, 0.88, 7.48], [-9.17, 2.44, 8.53], [-9.17, 5.42, 8.85], [-7.5, 3.9, 9.97], [-9.16, 1.1, 10.09], [-7.5, 1.49, 11.07], [-9.17, 4.29, 11.96], [-7.5, 4.61, 12.97], [-9.17, 1.78, 12.99], [-7.5, 0.29, 14.24], [-7.5, 3.19, 14.41], [-9.17, 4.68, 15.67], [-7.5, 1.71, 15.68], [-9.17, 1.39, 16.7], [-7.5, 4.4, 17.61], [-9.17, 4.08, 18.63], [-7.5, 1.11, 18.65], [-9.17, 2.61, 19.9], [-9.17, 5.5, 20.07], [-7.5, 4.01, 21.33], [-9.17, 1.18, 21.34], [-7.5, 1.5, 22.36], [-9.16, 4.34, 23.23], [-7.49, 4.66, 24.23], [-9.15, 1.85, 24.3], [-7.5, 0.31, 25.5], [-7.48, 3.24, 25.69], [-9.15, 4.79, 26.9], [-7.41, 1.81, 27.01], [-9.18, 1.44, 27.71], [-6.28, 5.16, 39.63], [-2.66, 3.07, 39.63], [-6.26, 0.96, 39.63], [-3.42, 0.17, 39.04], [-5.57, 3.91, 38.91], [-4.08, 3.07, 38.9], [-5.56, 2.21, 38.91], [-4.58, 2.2, 37.45], [-6.07, 3.06, 37.45], [-4.58, 3.93, 37.45], [-6.75, 0.17, 36.95], [-3.92, 1.05, 36.51], [-2.4, 0.17, 36.51], [-3.92, 5.08, 36.51], [-2.91, 5.09, 35.1], [-4.41, 0.17, 35.1], [-2.91, 1.04, 35.1], [-5.08, 3.07, 34.65], [-2.25, 3.93, 34.15], [-5.74, 0.17, 34.16], [-2.25, 2.19, 34.15], [-6.24, 5.14, 32.71], [-2.77, 3.07, 32.73], [-6.26, 1.09, 32.78], [-3.43, 0.09, 32.35], [-5.61, 3.98, 31.74], [-4.12, 3.09, 31.8], [-5.64, 2.26, 31.84], [-4.62, 2.14, 30.43], [-6.18, 3.06, 30.35], [-4.65, 3.83, 30.26], [-6.61, 0.46, 30.0], [-3.91, 0.85, 29.78], [-2.52, 0.04, 29.66], [-3.9, 5.06, 29.54], [-1.28, 2.26, 39.63], [-7.66, 0.17, 39.63], [-1.26, 3.86, 39.63], [-8.42, 3.06, 39.04], [-0.57, 1.02, 38.91], [-9.08, 0.17, 38.9], [-0.56, 5.1, 38.91], [-9.57, 5.1, 37.45], [-1.07, 0.16, 37.45], [-9.58, 1.03, 37.45], [-1.75, 3.07, 36.95], [-8.91, 3.94, 36.51], [-7.4, 3.06, 36.51], [-8.92, 2.19, 36.51], [-7.91, 2.2, 35.1], [-9.41, 3.07, 35.1], [-7.91, 3.93, 35.1], [-0.08, 0.17, 34.65], [-7.26, 1.04, 34.17], [-0.74, 3.06, 34.15], [-7.25, 5.09, 34.15], [-1.24, 2.2, 32.71], [-7.76, 0.2, 32.73], [-1.24, 3.95, 32.74], [-8.34, 3.22, 32.15], [-0.56, 1.05, 31.74], [-9.05, 0.2, 31.73], [-0.57, 5.1, 31.78], [-9.59, 5.01, 30.34], [-1.06, 0.12, 30.32], [-9.57, 0.99, 30.27], [-1.95, 2.78, 30.0], [-9.03, 3.72, 29.53], [-7.57, 3.0, 29.47], [-8.97, 2.04, 29.11]], "largest_force_eV_per_A": 0.046}, "notes_on_the_results": {"warnings": ["The Fermi level has reached r²SCAN's own conduction band, whose carriers hold it back, so the barriers are less sure. The edges are read just behind the relaxed atoms."]}, "run_times": ["structure search with the learned potential PET-MAD and D3 (166 atoms): 351 s on 16 vCPUs (AMD EPYC).", "r²SCAN+rVV10 potentials and edges of a bulk crystal in our DFT code (16 atoms): 10 s on 16 vCPUs (Intel Xeon).", "HSE06 band edges of a bulk crystal in our DFT code (16 atoms): 8 s on 16 vCPUs (AMD EPYC).", "r²SCAN+rVV10 relaxation of a slab in our DFT code, 3 runs (70 to 166 atoms): 61 to 298 s each on 16 vCPUs (AMD EPYC).", "r²SCAN+rVV10 single point of a slab in our DFT code, 3 runs (70 to 166 atoms): 39 to 544 s each on 16 vCPUs (AMD EPYC, Intel Xeon)."]}